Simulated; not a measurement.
{"material": "Pnma Sb₂S₃(100) on R-3m NaHoS₂(10-14)", "family": "junctions of semiconductors and insulators", "design": {"substrate": "NaHoS2", "film": "Sb2S3", "fit": 1}, "method": "One abrupt interface between two stoichiometric slabs in vacuum, at 0 K, with the film strained to the substrate. Indices are on the axes of each space group's standard setting. Each crystal was relaxed beforehand in r²SCAN+rVV10 in VASP. The learned potential PET-MAD ranked its faces and endings, and with D3 chose the arrangement, and but for magnetic metals and some other magnets set the film's thinning and inner displacements and each slab's far face, which DFT holds as they are. r²SCAN+rVV10 in our DFT code (PAW, 480 eV, dipole correction) relaxed up to 6 Å on each side of the interface, and the same atoms of each slab alone, for up to three pairs of endings. The values are those of the pair with the highest work of separation less the cost of its two cuts, which is the potential's less what the bare slabs gain in DFT. Band edges are those of the unstrained bulk crystals in HSE06, plus any spin–orbit shift from r²SCAN in VASP, lined up by the atoms' potentials in each slab's middle, and followed to the interface along any field there.", "check_against_measurements": {"summary": "The valence offsets were compared with published measurements on 103 pairs, whatever face was measured, and the conduction offsets on 40, many of them derived from measured gaps. They were 0.91 and 0.93 eV off (root mean square). Half of the valence offsets were within 0.38 eV, but 19 missed by over 1 eV, and the worst by 3.9 eV. Sorted afterwards, those with a face that is said to be made neutral by a partly filled plane, or with a warning of a field, did no better than predicting no change, and those with a gap of over 6 eV were about 1.2 eV off. The work and the dipole are unchecked. About a fifth of the library was added after this comparison: most of its magnets, ordered alloys and semimetals, every crystal of over 24 atoms, and those with Pr, Nd or a noble gas.", "properties": {"valence offset": {"bar": "missed, with a mean error in a change of 0.92 eV, against a bar of 0.35 and 1.76 for predicting no change", "least_change_taken_as_resolved": "0.95 eV"}, "conduction offset": {"bar": "missed, with a mean error in a change of 0.70 eV, against a bar of 0.35 and 1.42 for predicting no change", "least_change_taken_as_resolved": "0.95 eV"}}}, "known_limit": "Where our DFT code holds a lanthanide's 4f shell in the core, it uses pslibrary's PAW files with an added f projector. That projector was set by agreement with VASP, so a repeat in VASP isn't wholly independent.", "warnings": ["The 4f electrons of Ho are held in the core, as for a trivalent atom, by pslibrary's PAW files with an added f projector that was set by agreement with VASP.", "Nothing tests how far the two crystals would react in time, or whether this interface could be grown. Other faces, endings or oxygen contents can give very different values."], "substrate": {"formula": "NaHoS2", "space_group": "R-3m", "lattice_lengths_A": [3.932, 3.932, 19.651], "face": "(10-14)", "cells_in_the_ending": 1, "outer_planes_before_relaxing": "NaHoS₂, NaHoS₂ at 2.9 Å", "on_the_relaxed_bare_face": "each element's outermost atom lies at a depth of 0.0 Å for S, 0.1 Å for Na and 0.3 Å for Ho", "hse06_gap_eV": 3.11, "r2scan_rvv10_gap_without_spin_orbit_coupling_eV": 2.61, "spin_orbit_coupling_included": true, "bare_ionisation_energy_eV": 5.76, "bare_electron_affinity_eV": 2.65}, "film": {"formula": "Sb2S3", "space_group": "Pnma", "lattice_lengths_A": [11.443, 3.839, 11.22], "face": "(100)", "cells_in_the_ending": 1, "outer_planes_before_relaxing": "S, SbS at 0.8 Å, SbS at 1.9 Å, SbS at 2.8 Å", "on_the_relaxed_bare_face": "each element's outermost atom lies at a depth of 0.0 Å for S and 0.7 Å for Sb", "note": "The lattice lengths are the unstrained crystal's, and the bare levels the strained film's.", "hse06_gap_eV": 1.78, "r2scan_rvv10_gap_without_spin_orbit_coupling_eV": 1.47, "spin_orbit_coupling_included": true, "bare_ionisation_energy_eV": 5.74, "bare_electron_affinity_eV": 3.96}, "fit": "3 cells of Sb₂S₃(100) on 4 of NaHoS₂(10-14), with [010] along [4-40-1], in 125.4 Å² and 232 atoms; the film is strained by −0.1% and −2.9% in the plane and +1.6% along its normal", "values": {"valence_offset_eV": -0.07, "conduction_offset_eV": -1.4, "work_of_separation_J_per_m2": 0.29, "shortest_distance_across_A": 2.89, "interface_dipole_eV": -0.09, "alignment": "between types I and II, as the two valence edges are nearly level"}, "standard_errors": {}, "definitions": {"valence_offset_eV": "The film's valence edge less the substrate's.", "conduction_offset_eV": "The film's conduction edge less the substrate's.", "work_of_separation_J_per_m2": "The energy to part the interface into two relaxed slabs, with the film still strained.", "shortest_distance_across_A": "The shortest distance between an atom of the substrate and one of the film.", "interface_dipole_eV": "How far joining raises the film's levels against the substrate's, from where a common vacuum level puts them."}, "search": ["the learned potential PET-MAD, with D3's dispersion, relaxed 32 placings, and has a work of separation of 0.34 J/m² for this one", "NaHoS₂ ends, before relaxing and in one cell of its face, in NaHoS₂, NaHoS₂ at 2.9 Å", "Sb₂S₃ ends, before relaxing and in one cell of its face, in S, SbS at 0.8 Å, SbS at 1.9 Å, SbS at 2.8 Å", "the potential has no spin, and was given Y in place of Ho"], "other_endings": [], "bonding": "shortest distance across 2.89 Å (S–Ho, the film's atom first); contacts within 1.17 times their covalent radii and 0.7 Å of both atoms' shortest: S–Ho 1.6 per nm² at 2.89–3.11 Å, Sb–Na 0.8 per nm² at 3.56 Å", "structure": {"cell_A": [[7.865, 7.97, 0.0], [-7.865, 7.97, 0.0], [0.0, 0.0, 56.0]], "symbols": "S Na Ho S S Na Ho S S Na Ho S S Na Ho S S Na Ho S S Na Ho S S Na Ho S S Na Ho S S Na Ho S S Na Ho S S Na Ho S S Na Ho S S Na Ho S S Na Ho S S Na Ho S S Na Ho S S Na Ho S S Na Ho S S Na Ho S S Na Ho S S Na Ho S S Na Ho S S Na Ho S S Na Ho S S Na Ho S S Na Ho S S Na Ho S S Na Ho S S Sb S S Sb Sb S S Sb S S Sb S S Sb Sb S S Sb S S Sb S S Sb Sb S S Sb S S Sb S S Sb Sb S S Sb S S Sb S S Sb Sb S S Sb S S Sb S S Sb Sb S S Sb S S Sb S S Sb Sb S S Sb S S Sb S S Sb Sb S S Sb S S Sb S S Sb Sb S S Sb S S Sb S S Sb Sb S S Sb S S Sb S S Sb Sb S S Sb S S Sb S S Sb Sb S S Sb S", "substrate_atoms": 112, "positions_from_the_learned_potential_A": [[5.9, 6.38, 7.08], [3.94, 4.3, 7.2], [-3.93, 8.15, 7.37], [-1.97, 10.08, 7.28], [0.0, 8.32, 10.01], [5.9, 6.21, 10.0], [-1.97, 10.24, 10.01], [3.93, 4.14, 10.1], [-1.97, 10.28, 12.78], [-3.93, 8.18, 12.85], [3.93, 4.19, 12.85], [5.9, 6.08, 12.93], [-0.0, 12.22, 15.58], [-1.97, 10.12, 15.65], [5.9, 6.13, 15.65], [-3.93, 8.02, 15.73], [5.9, 6.19, 18.38], [3.93, 4.09, 18.45], [-3.93, 8.07, 18.45], [-1.97, 9.96, 18.53], [-0.01, 8.13, 21.2], [5.9, 6.03, 21.25], [-1.98, 10.02, 21.32], [-3.93, 11.91, 21.35], [-1.95, 10.14, 24.06], [-3.92, 7.95, 24.21], [-0.03, 12.08, 24.02], [-1.97, 13.86, 24.01], [1.97, 6.38, 7.08], [0.0, 4.3, 7.2], [0.0, 0.18, 7.37], [1.97, 2.11, 7.28], [-3.93, 8.32, 10.01], [1.96, 6.21, 10.0], [1.97, 2.27, 10.01], [-0.0, 4.14, 10.1], [1.97, 2.31, 12.78], [0.0, 0.21, 12.85], [0.0, 4.19, 12.85], [1.97, 6.08, 12.93], [3.93, 4.25, 15.58], [1.97, 2.15, 15.65], [1.97, 6.13, 15.65], [0.0, 0.05, 15.73], [1.97, 6.19, 18.38], [0.0, 4.09, 18.45], [0.0, 0.1, 18.45], [-5.9, 9.96, 18.53], [-3.91, 8.1, 21.2], [1.95, 6.02, 21.26], [1.99, 2.03, 21.28], [-0.01, 3.93, 21.3], [2.03, 2.1, 23.93], [0.01, 15.92, 24.22], [3.92, 4.11, 24.1], [1.88, 5.91, 24.07], [-5.9, 6.38, 7.08], [0.0, 12.27, 7.2], [0.0, 8.15, 7.37], [1.97, 10.08, 7.28], [3.93, 8.32, 10.01], [-5.9, 6.21, 10.0], [1.97, 10.24, 10.01], [-0.0, 12.11, 10.1], [1.97, 10.28, 12.78], [0.0, 8.18, 12.85], [0.0, 12.16, 12.85], [-5.9, 6.08, 12.93], [-3.93, 4.25, 15.58], [1.97, 10.12, 15.65], [-5.9, 6.13, 15.65], [0.0, 8.02, 15.73], [-5.9, 6.19, 18.38], [-0.0, 12.06, 18.45], [-0.0, 8.07, 18.45], [1.97, 9.96, 18.53], [3.93, 8.13, 21.17], [-5.91, 6.06, 21.34], [1.96, 10.0, 21.31], [0.01, 11.9, 21.34], [1.98, 10.12, 24.08], [-0.05, 7.97, 24.09], [-3.95, 4.09, 23.97], [1.97, 13.83, 24.25], [-1.96, 6.38, 7.08], [-3.93, 4.3, 7.2], [3.93, 8.15, 7.37], [-1.97, 2.11, 7.28], [0.0, 0.34, 10.01], [-1.97, 6.21, 10.0], [-1.97, 2.27, 10.01], [-3.93, 4.14, 10.1], [-1.97, 2.31, 12.78], [3.93, 8.18, 12.85], [-3.93, 4.19, 12.85], [-1.97, 6.08, 12.93], [-0.0, 4.25, 15.58], [-1.97, 2.15, 15.65], [-1.97, 6.13, 15.65], [3.93, 8.02, 15.73], [-1.97, 6.19, 18.38], [-3.93, 4.09, 18.45], [3.93, 8.07, 18.45], [5.9, 9.96, 18.53], [0.0, 0.15, 21.18], [-1.95, 6.04, 21.34], [-1.95, 2.03, 21.27], [3.93, 11.92, 21.32], [-2.0, 2.15, 23.97], [3.96, 7.92, 23.95], [0.02, 4.01, 23.99], [-1.94, 5.8, 24.43], [-4.45, 5.7, 48.92], [0.92, 13.52, 48.21], [4.16, 10.28, 48.19], [-6.96, 8.2, 47.02], [-3.22, 4.45, 46.99], [5.94, 8.41, 46.15], [1.57, 12.89, 45.94], [-1.61, 2.75, 45.12], [-6.21, 7.45, 44.79], [6.93, 7.4, 44.09], [-3.52, 4.72, 43.1], [4.29, 10.11, 42.43], [1.08, 13.33, 42.19], [-1.01, 2.21, 41.27], [-4.57, 5.79, 41.05], [7.14, 7.24, 40.37], [3.58, 10.81, 40.16], [-6.37, 7.66, 39.25], [-1.73, 2.9, 39.0], [6.08, 8.32, 38.33], [-4.4, 5.65, 37.28], [0.89, 13.53, 36.62], [4.12, 10.33, 36.37], [-6.91, 8.16, 35.45], [-3.34, 4.58, 35.23], [5.92, 8.44, 34.56], [1.61, 12.84, 34.35], [-1.55, 2.71, 33.44], [-6.19, 7.46, 33.19], [6.97, 7.37, 32.52], [-3.52, 4.73, 31.45], [4.31, 10.1, 30.86], [1.06, 13.4, 30.52], [-1.05, 2.26, 29.65], [-4.57, 5.71, 29.43], [-0.59, 15.06, 28.69], [3.54, 10.76, 28.57], [-6.34, 7.65, 27.43], [-1.76, 3.01, 27.4], [6.06, 8.34, 26.79], [0.8, 11.02, 48.92], [-1.7, 10.86, 48.21], [1.54, 7.63, 48.19], [-1.71, 13.52, 47.02], [2.03, 9.77, 46.99], [3.32, 5.75, 46.15], [-1.05, 10.23, 45.94], [3.63, 8.07, 45.12], [-0.97, 12.77, 44.79], [4.31, 4.74, 44.09], [1.72, 10.03, 43.1], [1.67, 7.46, 42.43], [-1.54, 10.67, 42.19], [4.24, 7.52, 41.27], [0.68, 11.1, 41.05], [4.51, 4.58, 40.37], [0.96, 8.15, 40.16], [-1.12, 12.98, 39.25], [3.52, 8.22, 39.0], [3.46, 5.66, 38.33], [0.85, 10.96, 37.28], [-1.73, 10.87, 36.62], [1.5, 7.67, 36.37], [-1.67, 13.47, 35.45], [1.9, 9.89, 35.23], [3.3, 5.78, 34.56], [-1.01, 10.18, 34.35], [3.7, 8.02, 33.44], [-0.95, 12.77, 33.19], [4.35, 4.71, 32.52], [1.74, 10.07, 31.57], [1.65, 7.43, 30.87], [-1.55, 10.64, 30.52], [4.2, 7.5, 29.72], [0.73, 11.04, 29.49], [-3.19, 12.35, 28.69], [0.88, 8.3, 28.66], [-1.01, 12.87, 27.52], [3.61, 8.22, 27.47], [3.53, 5.54, 26.77], [-1.82, 8.36, 48.92], [-4.33, 8.21, 48.21], [-1.08, 4.97, 48.19], [-4.34, 10.86, 47.02], [-0.6, 7.11, 46.99], [0.7, 3.09, 46.15], [-3.67, 7.57, 45.94], [1.01, 5.41, 45.12], [-3.59, 10.11, 44.79], [1.69, 2.08, 44.09], [-0.9, 7.37, 43.1], [-0.96, 4.8, 42.43], [-4.17, 8.01, 42.19], [1.61, 4.87, 41.27], [-1.94, 8.44, 41.05], [1.89, 1.93, 40.37], [-1.67, 5.5, 40.16], [-3.75, 10.32, 39.25], [0.89, 5.56, 39.0], [0.84, 3.0, 38.33], [-1.77, 8.31, 37.28], [-4.35, 8.21, 36.62], [-1.12, 5.02, 36.37], [-4.29, 10.82, 35.45], [-0.72, 7.24, 35.23], [0.68, 3.13, 34.56], [-3.63, 7.53, 34.35], [1.07, 5.36, 33.44], [-3.57, 10.12, 33.19], [1.73, 2.05, 32.52], [-0.95, 7.34, 31.51], [-0.88, 4.72, 30.77], [-4.25, 8.04, 30.44], [1.59, 4.96, 29.67], [-1.77, 8.37, 29.42], [-5.67, 9.59, 28.82], [-1.65, 5.51, 28.54], [-3.69, 10.2, 27.44], [0.96, 5.6, 27.34], [0.69, 3.2, 26.7]], "relaxed_positions_A": [[5.9, 6.38, 7.08], [3.94, 4.3, 7.2], [-3.93, 8.15, 7.37], [-1.97, 10.08, 7.28], [0.0, 8.32, 10.01], [5.9, 6.21, 10.0], [-1.97, 10.24, 10.01], [3.93, 4.14, 10.1], [-1.97, 10.28, 12.78], [-3.93, 8.18, 12.85], [3.93, 4.19, 12.85], [5.9, 6.08, 12.93], [0.0, 12.22, 15.58], [-1.97, 10.12, 15.65], [5.9, 6.13, 15.65], [-3.93, 8.02, 15.73], [5.9, 6.19, 18.38], [3.93, 4.09, 18.45], [-3.93, 8.07, 18.45], [-1.97, 9.96, 18.53], [-0.01, 8.14, 21.19], [5.9, 6.03, 21.24], [-1.98, 10.01, 21.28], [-3.93, 11.91, 21.33], [-1.95, 10.14, 24.03], [-3.92, 7.93, 24.16], [-0.01, 12.06, 23.94], [-1.96, 13.83, 24.01], [1.97, 6.38, 7.08], [0.0, 4.3, 7.2], [0.0, 0.18, 7.37], [1.97, 2.11, 7.28], [-3.93, 8.32, 10.01], [1.96, 6.21, 10.0], [1.97, 2.27, 10.01], [-0.0, 4.14, 10.1], [1.97, 2.31, 12.78], [0.0, 0.21, 12.85], [0.0, 4.19, 12.85], [1.97, 6.08, 12.93], [3.93, 4.25, 15.58], [1.97, 2.15, 15.65], [1.97, 6.13, 15.65], [0.0, 0.05, 15.73], [1.97, 6.19, 18.38], [0.0, 4.09, 18.45], [0.0, 0.1, 18.45], [-5.9, 9.96, 18.53], [-3.91, 8.12, 21.18], [1.95, 6.02, 21.24], [1.99, 2.03, 21.25], [-0.01, 3.91, 21.29], [2.05, 2.1, 23.9], [0.02, 15.9, 24.16], [3.94, 4.09, 24.02], [1.87, 5.88, 24.08], [-5.9, 6.38, 7.08], [0.0, 12.27, 7.2], [0.0, 8.15, 7.37], [1.97, 10.08, 7.28], [3.93, 8.32, 10.01], [-5.9, 6.21, 10.0], [1.97, 10.24, 10.01], [-0.0, 12.11, 10.1], [1.97, 10.28, 12.78], [0.0, 8.18, 12.85], [0.0, 12.16, 12.85], [-5.9, 6.08, 12.93], [-3.93, 4.25, 15.58], [1.97, 10.12, 15.65], [-5.9, 6.13, 15.65], [0.0, 8.02, 15.73], [-5.9, 6.19, 18.38], [0.0, 12.06, 18.45], [0.0, 8.07, 18.45], [1.97, 9.96, 18.53], [3.92, 8.13, 21.15], [-5.9, 6.06, 21.31], [1.96, 9.99, 21.28], [0.02, 11.89, 21.31], [1.98, 10.11, 24.04], [-0.06, 7.95, 24.06], [-3.95, 4.06, 23.92], [1.98, 13.79, 24.24], [-1.96, 6.38, 7.08], [-3.93, 4.3, 7.2], [3.93, 8.15, 7.37], [-1.97, 2.11, 7.28], [0.0, 0.34, 10.01], [-1.97, 6.21, 10.0], [-1.97, 2.27, 10.01], [-3.93, 4.14, 10.1], [-1.97, 2.31, 12.78], [3.93, 8.18, 12.85], [-3.93, 4.19, 12.85], [-1.97, 6.08, 12.93], [0.0, 4.25, 15.58], [-1.97, 2.15, 15.65], [-1.97, 6.13, 15.65], [3.93, 8.02, 15.73], [-1.97, 6.19, 18.38], [-3.93, 4.09, 18.45], [3.93, 8.07, 18.45], [5.9, 9.96, 18.53], [0.0, 0.16, 21.17], [-1.95, 6.04, 21.32], [-1.95, 2.02, 21.24], [3.93, 11.91, 21.31], [-2.0, 2.13, 23.94], [3.96, 7.91, 23.93], [0.02, 3.97, 23.95], [-1.94, 5.75, 24.45], [-4.47, 5.72, 48.92], [0.89, 13.54, 48.2], [4.13, 10.3, 48.18], [-6.98, 8.22, 47.02], [-3.24, 4.47, 46.98], [5.92, 8.42, 46.15], [1.55, 12.9, 45.93], [-1.63, 2.77, 45.11], [-6.24, 7.47, 44.79], [6.91, 7.42, 44.09], [-3.55, 4.73, 43.1], [4.26, 10.13, 42.43], [1.05, 13.35, 42.18], [-1.03, 2.23, 41.27], [-4.59, 5.81, 41.05], [7.11, 7.26, 40.37], [3.55, 10.83, 40.16], [-6.39, 7.68, 39.24], [-1.75, 2.92, 39.0], [6.06, 8.34, 38.33], [-4.42, 5.67, 37.27], [0.87, 13.55, 36.62], [4.09, 10.35, 36.37], [-6.94, 8.18, 35.45], [-3.37, 4.6, 35.23], [5.9, 8.46, 34.56], [1.59, 12.86, 34.34], [-1.57, 2.72, 33.43], [-6.21, 7.48, 33.19], [6.95, 7.39, 32.52], [-3.52, 4.72, 31.46], [4.28, 10.12, 30.85], [1.05, 13.4, 30.57], [-1.06, 2.25, 29.62], [-4.57, 5.71, 29.44], [-0.61, 15.09, 28.7], [3.51, 10.76, 28.58], [-6.34, 7.64, 27.44], [-1.76, 3.01, 27.36], [6.08, 8.33, 26.77], [0.77, 11.04, 48.92], [-1.73, 10.88, 48.2], [1.51, 7.65, 48.18], [-1.74, 13.54, 47.02], [2.0, 9.78, 46.98], [3.3, 5.77, 46.15], [-1.08, 10.25, 45.93], [3.61, 8.09, 45.11], [-0.99, 12.78, 44.79], [4.29, 4.76, 44.09], [1.7, 10.05, 43.1], [1.64, 7.48, 42.43], [-1.57, 10.69, 42.18], [4.21, 7.54, 41.27], [0.65, 11.12, 41.05], [4.49, 4.6, 40.37], [0.93, 8.17, 40.16], [-1.15, 12.99, 39.24], [3.49, 8.23, 39.0], [3.44, 5.68, 38.33], [0.82, 10.98, 37.27], [-1.75, 10.89, 36.62], [1.47, 7.69, 36.37], [-1.69, 13.49, 35.45], [1.88, 9.91, 35.23], [3.28, 5.8, 34.56], [-1.03, 10.2, 34.34], [3.67, 8.04, 33.43], [-0.97, 12.79, 33.19], [4.32, 4.73, 32.52], [1.71, 10.07, 31.57], [1.63, 7.43, 30.84], [-1.58, 10.64, 30.55], [4.2, 7.49, 29.7], [0.69, 11.08, 29.52], [-3.22, 12.38, 28.73], [0.87, 8.28, 28.65], [-1.04, 12.89, 27.57], [3.62, 8.21, 27.46], [3.54, 5.53, 26.75], [-1.85, 8.38, 48.92], [-4.35, 8.22, 48.2], [-1.11, 4.99, 48.18], [-4.36, 10.88, 47.02], [-0.62, 7.13, 46.98], [0.67, 3.11, 46.15], [-3.7, 7.59, 45.93], [0.99, 5.43, 45.11], [-3.62, 10.13, 44.79], [1.66, 2.1, 44.09], [-0.92, 7.39, 43.1], [-0.98, 4.82, 42.43], [-4.19, 8.03, 42.18], [1.59, 4.89, 41.27], [-1.97, 8.46, 41.05], [1.87, 1.95, 40.37], [-1.69, 5.52, 40.16], [-3.77, 10.34, 39.24], [0.87, 5.58, 39.0], [0.82, 3.02, 38.33], [-1.8, 8.33, 37.27], [-4.37, 8.23, 36.62], [-1.15, 5.04, 36.37], [-4.31, 10.84, 35.45], [-0.75, 7.26, 35.23], [0.65, 3.15, 34.56], [-3.66, 7.54, 34.34], [1.05, 5.38, 33.43], [-3.59, 10.13, 33.19], [1.7, 2.07, 32.52], [-0.96, 7.34, 31.5], [-0.85, 4.7, 30.73], [-4.26, 8.04, 30.46], [1.58, 4.96, 29.62], [-1.8, 8.38, 29.42], [-5.67, 9.59, 28.8], [-1.67, 5.5, 28.53], [-3.69, 10.23, 27.45], [0.99, 5.59, 27.25], [0.67, 3.18, 26.65]], "largest_force_eV_per_A": 0.042}, "run_times": ["structure search with the learned potential PET-MAD and D3 (232 atoms): 539 s on 16 vCPUs (AMD EPYC).", "r²SCAN+rVV10 potentials and edges of a bulk crystal in our DFT code, 2 runs (4 to 20 atoms): 4 to 6 s each on 16 vCPUs (AMD EPYC).", "HSE06 band edges of a bulk crystal in our DFT code (4 atoms): 23 s on 16 vCPUs (Intel Xeon).", "HSE06 band edges of a bulk crystal in our DFT code (20 atoms): 18 s on 16 vCPUs (AMD EPYC).", "r²SCAN+rVV10 relaxation of a slab in our DFT code, 3 runs (112 to 232 atoms): 147 to 1,058 s each on 16 vCPUs (Intel Xeon).", "r²SCAN+rVV10 single point of a slab in our DFT code, 3 runs (112 to 232 atoms): 58 to 430 s each on 16 vCPUs (Intel Xeon)."]}